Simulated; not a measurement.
{"material": "A monolayer of CuLaP₂S₆, of CuInP₂S₆'s type, with 180° walls", "method": "Plane-wave PAW DFT in VASP, with static nuclei and no spin or spin–orbit coupling, for a free-standing layer. The layer's type of structure is assumed, and it may never have been made in that form. Stripes of the two polarities, with two uncharged walls along the first lattice vector, are relaxed in PBEsol and LDA, each on its own uniform layer's lattice, at 600 eV and 5×2 k-points in the wider cell. The starts aren't shaken, so a wall may be at a minimum or at the top of its barrier to motion, and no reconstruction was searched for. The FFT grids are set by hand, so that compared runs share them, and VASP warns wherever one is under its accurate size.", "definitions": "The cell is hexagonal, with 10 atoms. The polar shift is the height of the mobile ion (Cu or Ag) over the middle of the chalcogens' two planes. A wall's energy is half the stripes' over the uniform layer's in the same cell, per length, and is negative if stripes are preferred. The stripes' stray fields and the layer's bending add to it, so it goes on changing with their width. It's a lone wall's only where the stripes reach nearly the whole uniform shift. Its width is twice the uniform shift over the steepest gradient between rows, and so can't be much under their spacing.", "known_errors": ["These walls weren't checked against measurements. Their energy follows the depth of the polar well, which differs widely between the methods."], "doubts": ["Some of these results are doubtful; see the notes after them."], "walls that start between two rows of mobile ions, in a period of 2 cells": {"they_relax_to_another_form": {"change": "The layer buckles, and mobile ions leave their usual sites or the other metal gains a seventh neighbour.", "its_energy_over_the_uniform_layer's_meV_per_cell": {"PBEsol": -223.4, "LDA": -251.5}}}, "walls that start between two rows of mobile ions, in a period of 4 cells": {"they_relax_to_another_form": {"change": "The layer buckles, and mobile ions leave their usual sites or the other metal gains a seventh neighbour.", "its_energy_over_the_uniform_layer's_meV_per_cell": {"PBEsol": -278.7, "LDA": -311.4}}}, "notes_on_the_results": {"doubts": ["In PBEsol and LDA the wider stripes relax to another form, so no wall is given for those.", "No result for r²SCAN+rVV10: A run crashed, or ran out of time or memory."]}, "run_times": ["r²SCAN+rVV10 relaxation in VASP, 3 runs (10 atoms): 377 to 1,965 s each on 16 vCPUs (AMD EPYC, Intel Xeon).", "r²SCAN+rVV10 relaxation in VASP, 8 runs (10 to 40 atoms): 483 to 4,736 s each on 32 vCPUs (AMD EPYC).", "relaxation in VASP, with no result as it passed its time limit: 28,804 s on 32 vCPUs (AMD EPYC).", "relaxation in VASP, with no result as it passed its time limit: 28,804 s on 60 vCPUs (AMD EPYC).", "PBEsol relaxation in VASP (10 atoms): 1,442 s on 8 vCPUs (Intel Xeon).", "PBEsol relaxation in VASP (10 atoms): 813 s on 16 vCPUs (AMD EPYC).", "PBEsol relaxation in VASP, 10 runs (20 to 40 atoms): 176 to 11,409 s each on 32 vCPUs (AMD EPYC, Intel Xeon).", "LDA relaxation in VASP (10 atoms): 1,203 s on 8 vCPUs (Intel Xeon).", "LDA relaxation in VASP (10 atoms): 1,048 s on 16 vCPUs (AMD EPYC).", "LDA relaxation in VASP, 11 runs (20 to 40 atoms): 158 to 19,136 s each on 32 vCPUs (AMD EPYC, Intel Xeon)."]}